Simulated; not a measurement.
{"property": "nucleation of a metal on a surface: a small cluster, flat against heaped", "metal": "Nb", "atoms": 6, "substrate": "monolayer MoTe₂", "series": ["Nb clusters on monolayer MoTe₂, by the number of atoms", "Clusters of 6 atoms on monolayer MoTe₂, by the metal", "Clusters of 6 Nb atoms, by the substrate"], "slab": "It's one free-standing layer. Its cell has 48 atoms.", "method": "Plane-wave PAW DFT, with a dipole correction, a 2×2 k-mesh and 0.03 eV of Gaussian smearing, from which the energies are extrapolated to none. r²SCAN+rVV10 (cutoff 450 eV) chose the structures. PBEsol (420 eV) and rev-vdW-DF2 (420 eV) relaxed those again wherever they give a value, with no wider search. Each of these has its own lattice constant. HSE06+D3(BJ) (420 eV) gives single points on r²SCAN+rVV10's structures. In the DFT code each final energy had a search for lower electronic states with collinear spins, which doesn't try every magnetic order. There is no spin–orbit, zero-point or thermal term, and no vibrations were calculated. The free atom is in each method's lowest state, which needn't be the real atom's.", "search": "The learned potentials PET-MAD-S v1.6.0 and PET-OMat-S v1.0.0 (with D3) and a third one relaxed 490 random, grown and altered starts, and any that split or came within 4.3 Å of its periodic image was dropped. r²SCAN+rVV10 at 450 eV on a 1×1 k-mesh shifted off Γ began to relax 23 of their low structures, and went on with 7, of which 4 had the full settings. A potential also chose some of the relaxations' steps, but every structure here ends on DFT's own forces (at most 0.06 eV/Å, or 0.08 in the other relaxed methods).", "definitions": "A cluster is heaped if an atom sits on top of others, or stands over 1.2 Å above one and clearly further from the slab, so an upright one counts. Any other is called flat, and can be tilted, puckered or even three-dimensional. Either may be a saddle. One under which a bond of the slab has parted counts apart, as reacted. Reactions, alloying and defects weren't searched for. But for their difference, the energies are of the lower of flat and heaped, and a positive binding is a gain.", "known_errors": "This method missed our own marks against measurements. In r²SCAN+rVV10, dimers' binding on metals had a median error of 47% (0.09 eV; always guessing the measured median gives 34%), too strong in 6 of 14, with the right sign in 10 of 11 changes over 0.1 eV. Lone atoms' binding, nearly all on metals, had a median error of 26% (0.53 eV; always guessing the measured median gives 15%), too strong in 21 of 26, with the right sign in 48 of 62 changes over 0.1 eV. Whether the flat cluster of six is the lower gave the observed wetting in 50 of 59 pairs, and wrongly said 'wets' in 9 and 'does not wet' in 0, while guessing that metals alone are wetted gets 50. No nitride, silica or passivated face was among these. A search of twice the effort from another seed, on 25 random pairs of this sort, ended over 0.1 eV lower for 8 of 129 structures and as much higher for 1 (by at most 1.2 eV, or 11% of that one's binding against free atoms). It found 6 forms that the first hadn't, and missed 3. With a denser mesh (and a metal one layer thicker) or a wider sheet, the binding per atom of 12 clusters of four against free atoms moved by at most 0.09 eV (2%). Heaped less flat moved by at most 0.11 eV (10% of its mean size), but for one case whose new search missed the lowest heap, by 2.0 eV.", "doubts": ["Some of these results are doubtful; see the notes after them."], "note": "Its flat form's atoms differ in height by 0.9 Å, so that form isn't a level layer.", "energies_eV": {"heaped less flat, for the whole cluster (positive if flat is lower)": {"r²SCAN+rVV10": -2.14, "PBEsol": -2.31, "rev-vdW-DF2": -2.16, "HSE06+D3(BJ)": -1.68}, "binding per atom, against lone adatoms": {"r²SCAN+rVV10": 2.21, "HSE06+D3(BJ)": 1.98}, "binding of the last atom, against a lone adatom": {"r²SCAN+rVV10": 2.94}, "energy per atom over the bulk metal": {"r²SCAN+rVV10": 2.4, "PBEsol": 2.36, "rev-vdW-DF2": 2.32}, "binding per atom, against free atoms": {"r²SCAN+rVV10": 4.36, "PBEsol": 5.34, "rev-vdW-DF2": 5.03, "HSE06+D3(BJ)": 4.46}, "binding against two clusters, of 4 and 2 atoms": {"r²SCAN+rVV10": 4.72, "PBEsol": 4.98, "rev-vdW-DF2": 4.74, "HSE06+D3(BJ)": 3.83}, "binding against two clusters, of 3 and 3 atoms": {"r²SCAN+rVV10": 4.59, "PBEsol": 4.5, "rev-vdW-DF2": 4.6}}, "agreement_on_the_sign": {"heaped less flat, for the whole cluster (positive if flat is lower)": "all 4 methods agree", "binding per atom, against lone adatoms": "all 4 methods agree"}, "structures_in_r²SCAN+rVV10": {"surface_cell_ang": [[14.16, 0.0], [7.08, 12.26]], "flat": {"shape": "three-dimensional", "raised_atoms": 0, "distances_between_neighbours_ang": [2.19, 2.24, 2.42, 2.47, 2.51, 2.67, 2.83, 2.84, 2.86], "each_atom's_nearest_in_the_slab_ang": ["Te 2.84, Te 2.92, Te 3.17", "Te 3.00", "Te 2.70", "Te 2.92", "Te 2.76", "Te 2.87"], "heights_over_the_clean_slab's_highest_atom_but_H_ang": [1.91, 2.77, 2.15, 2.61, 2.7, 2.7], "largest_move_of_a_slab_atom_but_H_ang": 0.37, "bader_charge_e": 1.37, "atoms'_Hirshfeld_moments_muB": [0.5, -0.4, 0.1, 0.6, -0.1, 0.3], "moment_of_the_cell_muB": 2.0, "highest_filled_and_lowest_empty_level_on_the_mesh_from_the_vacuum_eV": [-3.98, -3.63], "binding_within_the_cluster_lifted_off_and_frozen_eV": 18.68, "binding_of_that_frozen_cluster_to_the_slab_eV": 5.37, "distance_to_its_periodic_image_ang": 8.2, "atoms_from_its_middle_ang": ["Nb 1.04 -0.94 -0.56", "Nb 1.33 1.75 0.30", "Nb -0.98 1.02 -0.32", "Nb -1.39 -1.78 0.13", "Nb 3.00 0.25 0.23", "Nb -3.00 -0.30 0.23"], "nearest_slab_atoms_ang": ["Te -0.39 0.09 -2.79", "Te 3.36 0.04 -2.50", "Te -3.76 -0.06 -2.53", "Te 1.52 -3.14 -2.43", "Te -2.00 -3.07 -2.42", "Te 1.60 3.05 -2.39", "Te -2.00 3.02 -2.48"]}, "heaped": {"shape": "three-dimensional", "raised_atoms": 3, "distances_between_neighbours_ang": [2.58, 2.58, 2.58, 2.6, 2.6, 2.6, 2.6, 2.6, 2.6, 3.06, 3.06, 3.06], "each_atom's_nearest_in_the_slab_ang": ["Te 3.93", "Te 3.93", "Te 2.72, Te 2.72, Te 2.96", "Te 3.93", "Te 2.72, Te 2.72, Te 2.96", "Te 2.72, Te 2.72, Te 2.96"], "heights_over_the_clean_slab's_highest_atom_but_H_ang": [3.86, 3.86, 1.85, 3.86, 1.85, 1.85], "largest_move_of_a_slab_atom_but_H_ang": 0.11, "bader_charge_e": 1.45, "atoms'_Hirshfeld_moments_muB": [0.1, 0.1, 0.4, 0.1, 0.4, 0.4], "moment_of_the_cell_muB": 2.0, "highest_filled_and_lowest_empty_level_on_the_mesh_from_the_vacuum_eV": [-3.76, -3.32], "binding_within_the_cluster_lifted_off_and_frozen_eV": 19.88, "binding_of_that_frozen_cluster_to_the_slab_eV": 6.3, "distance_to_its_periodic_image_ang": 11.1, "atoms_from_its_middle_ang": ["Nb -1.29 -0.74 1.01", "Nb 1.29 -0.74 1.00", "Nb 1.53 0.88 -1.01", "Nb 0.00 1.49 1.01", "Nb -1.53 0.88 -1.01", "Nb 0.00 -1.76 -1.01"], "nearest_slab_atoms_ang": ["Te -1.86 -1.07 -2.87", "Te 0.00 2.15 -2.87", "Te 1.86 -1.07 -2.87", "Te -3.56 2.05 -2.82", "Te 3.56 2.05 -2.82", "Te 0.00 -4.11 -2.82"]}}, "states_in_HSE06+D3(BJ)": {"flat": {"moment_of_the_cell_muB": 2.0, "highest_filled_and_lowest_empty_level_on_the_mesh_from_the_vacuum_eV": [-4.0, -3.41]}, "heaped": {"moment_of_the_cell_muB": 2.0, "highest_filled_and_lowest_empty_level_on_the_mesh_from_the_vacuum_eV": [-3.84, -3.14]}, "clean slab": {"band_edges_from_the_vacuum_on_a_3x3_mesh_through_Gamma_eV": [-5.21, -3.7]}, "D3's_part_of_heaped_less_flat_which_can_jump_with_coordination_eV": 0.34}, "lone_adatom": {"binding_against_the_free_atom_eV": {"r²SCAN+rVV10": 2.15, "HSE06+D3(BJ)": 2.48}, "in_r²SCAN+rVV10": {"each_atom's_nearest_in_the_slab_ang": ["Te 2.69, Te 2.69, Te 2.69"], "heights_over_the_clean_slab's_highest_atom_but_H_ang": [1.58], "largest_move_of_a_slab_atom_but_H_ang": 0.19, "bader_charge_e": 0.7, "atoms'_Hirshfeld_moments_muB": [2.9], "moment_of_the_cell_muB": 5.0, "highest_filled_and_lowest_empty_level_on_the_mesh_from_the_vacuum_eV": [-3.96]}}, "free_atom's_unpaired_electrons": {"r²SCAN+rVV10": 5.0, "PBEsol": 5.0, "rev-vdW-DF2": 5.0, "HSE06+D3(BJ)": 5.0}, "bulk_metal_cohesive_energy_eV": {"r²SCAN+rVV10": 6.76, "PBEsol": 7.7, "rev-vdW-DF2": 7.34}, "clean_slab_in_r²SCAN+rVV10": {"band_edges_from_the_vacuum_on_a_3x3_mesh_through_Gamma_eV": [-5.07, -3.9]}, "other_runs": "Those of the lone adatom, the clean slab and the other references are in this pair's record of two atoms, and each smaller cluster's in its own.", "notes_on_the_results": {"doubts": ["With 1 and 2 Nb a reacted structure lies lower in r²SCAN+rVV10, so the intact ones that the energies use are only metastable.", "The program questioned the state or energy of the flat cluster in HSE06+D3(BJ) (unconfirmed_state), the free atom in PBEsol (fractionally_occupied_shell) and the free atom in rev-vdW-DF2 (fractionally_occupied_shell)."]}, "run_times": ["relaxations with a learned potential, and not DFT, 5 runs (54 atoms): 1 to 32 s each on one shared H100.", "search for a cluster's structures on the learned potential PET-MAD-S v1.6.0 (54 atoms): 302 s on 8 vCPUs (AMD EPYC).", "search for a cluster's structures on the learned potential PET-OMat-S v1.0.0 (54 atoms): 177 s on 8 vCPUs (Intel Xeon).", "r²SCAN+rVV10 points of a first look at a cluster, in the DFT code, 11 runs (54 atoms): 15 to 22 s each on one H100.", "r²SCAN+rVV10 points of a first look at a cluster (first steps chosen on PET-MAD-S v1.6.0, corrected to them), in the DFT code, 7 runs (54 atoms): 24 to 36 s each on one H100.", "r²SCAN+rVV10 points of a first look at a cluster (first steps chosen on PET-OMat-S v1.0.0, corrected to them), in the DFT code, 5 runs (54 atoms): 22 to 34 s each on one H100.", "r²SCAN+rVV10 points that relax a cluster (first steps chosen on PET-MAD-S v1.6.0, corrected to them), in the DFT code, 3 runs (54 atoms): 27 to 31 s each on one H100.", "r²SCAN+rVV10 points that relax a cluster, in the DFT code, 2 runs (54 atoms): 19 to 24 s each on one H100.", "r²SCAN+rVV10 points that relax a cluster (first steps chosen on PET-OMat-S v1.0.0, corrected to them), in the DFT code, 2 runs (54 atoms): 29 to 39 s each on one H100.", "r²SCAN+rVV10 points that relax a cluster, with the search for lower states, in the DFT code (54 atoms): 58 s on one H100.", "r²SCAN+rVV10 points that relax a cluster, with the search for lower states (first steps chosen on PET-MAD-S v1.6.0, corrected to them), in the DFT code, 2 runs (54 atoms): 55 to 69 s each on one H100.", "r²SCAN+rVV10 points that relax a cluster, with the search for lower states (first steps chosen on PET-OMat-S v1.0.0, corrected to them), in the DFT code (54 atoms): 72 s on one H100.", "PBEsol points that relax a cluster, with the search for lower states, in the DFT code (54 atoms): 42 s on one H100.", "rev-vdW-DF2 points that relax a cluster, with the search for lower states, in the DFT code (54 atoms): 45 s on one H100.", "HSE06+D3(BJ) single point of a cluster on its slab, with the search for lower states, in the DFT code, 2 runs (54 atoms): 78 to 167 s each on one H100.", "r²SCAN+rVV10 single points of a cluster lifted off its slab, with the search for lower states, in the DFT code, 2 runs (6 atoms): 21 to 29 s each on one H100.", "PBEsol points that relax a cluster, with the search for lower states (first steps chosen on PET-OMat-S v1.0.0, corrected to them), in the DFT code (54 atoms): 25 s on one H100.", "rev-vdW-DF2 points that relax a cluster, with the search for lower states (first steps chosen on PET-OMat-S v1.0.0, corrected to them), in the DFT code (54 atoms): 28 s on one H100."]}